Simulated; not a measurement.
{"material": "Pmn2₁ Cu₂MgSiS₄(110) on Pna2₁ ZnSiN₂(100)", "family": "junctions of semiconductors and insulators", "design": {"substrate": "ZnSiN2", "film": "Cu2MgSiS4", "fit": 1}, "method": "One abrupt interface between two stoichiometric slabs in vacuum, at 0 K, with the film strained to the substrate. Indices are on the axes of each space group's standard setting. Each crystal was relaxed beforehand in r²SCAN+rVV10 in VASP. The learned potential PET-MAD ranked its faces and endings, and with D3 chose the arrangement, and but for magnetic metals and some other magnets set the film's thinning and inner displacements and each slab's far face, which DFT holds as they are. r²SCAN+rVV10 in our DFT code (PAW, 480 eV, dipole correction) relaxed up to 6 Å on each side of the interface, and the same atoms of each slab alone, for up to three pairs of endings. The values are those of the pair with the highest work of separation less the cost of its two cuts, which is the potential's less what the bare slabs gain in DFT. Band edges are those of the unstrained bulk crystals in HSE06, plus any spin–orbit shift from r²SCAN in VASP, lined up by the atoms' potentials in each slab's middle, and followed to the interface along any field there.", "check_against_measurements": {"summary": "The valence offsets were compared with published measurements on 103 pairs, whatever face was measured, and the conduction offsets on 40, many of them derived from measured gaps. They were 0.91 and 0.93 eV off (root mean square). Half of the valence offsets were within 0.38 eV, but 19 missed by over 1 eV, and the worst by 3.9 eV. Sorted afterwards, those with a face that is said to be made neutral by a partly filled plane, or with a warning of a field, did no better than predicting no change, and those with a gap of over 6 eV were about 1.2 eV off. The work and the dipole are unchecked. About a fifth of the library was added after this comparison: most of its magnets, ordered alloys and semimetals, every crystal of over 24 atoms, and those with Pr, Nd or a noble gas.", "properties": {"valence offset": {"bar": "missed, with a mean error in a change of 0.92 eV, against a bar of 0.35 and 1.76 for predicting no change", "least_change_taken_as_resolved": "0.95 eV"}, "conduction offset": {"bar": "missed, with a mean error in a change of 0.70 eV, against a bar of 0.35 and 1.42 for predicting no change", "least_change_taken_as_resolved": "0.95 eV"}}}, "warnings": ["Nothing tests how far the two crystals would react in time, or whether this interface could be grown. Other faces, endings or oxygen contents can give very different values."], "caution": "Some of these results are doubtful; see the notes after them.", "substrate": {"formula": "ZnSiN2", "space_group": "Pna2_1", "lattice_lengths_A": [5.229, 6.244, 5.019], "face": "(100)", "cells_in_the_ending": 1, "outer_planes_before_relaxing": "ZnSiN₂, ZnSiN₂ at 1.0 Å, ZnSiN₂ at 2.8 Å", "on_the_relaxed_bare_face": "each element's outermost atom lies at a depth of 0.0 Å for N, 0.2 Å for Zn and 0.5 Å for Si", "hse06_gap_eV": 4.88, "r2scan_rvv10_gap_without_spin_orbit_coupling_eV": 3.86, "spin_orbit_coupling_included": true, "bare_ionisation_energy_eV": 7.12, "bare_electron_affinity_eV": 2.24}, "film": {"formula": "Cu2MgSiS4", "space_group": "Pmn2_1", "lattice_lengths_A": [7.507, 6.385, 6.154], "face": "(110)", "cells_in_the_ending": 1, "outer_planes_before_relaxing": "MgS, CuS at 0.4 Å, CuS at 1.2 Å, SiS at 1.7 Å", "on_the_relaxed_bare_face": "each element's outermost atom lies at a depth of 0.0 Å for S, 0.7 Å for Mg, 0.9 Å for Cu and 1.6 Å for Si", "note": "The lattice lengths are the unstrained crystal's, and the bare levels the strained film's.", "hse06_gap_eV": 3.11, "r2scan_rvv10_gap_without_spin_orbit_coupling_eV": 2.24, "spin_orbit_coupling_included": true, "bare_ionisation_energy_eV": 5.85, "bare_electron_affinity_eV": 2.74}, "fit": "1 cell of Cu₂MgSiS₄(110) on 2 of ZnSiN₂(100), with [001] along [010], in 62.7 Å² and 176 atoms; the film is strained by +1.8% and +1.5% in the plane and −1.5% along its normal", "values": {"valence_offset_eV": 1.45, "conduction_offset_eV": -0.32, "work_of_separation_J_per_m2": 1.03, "shortest_distance_across_A": 1.88, "interface_dipole_eV": 0.17, "alignment": "straddling (type I), with the lower conduction edge in Cu₂MgSiS₄ and the higher valence edge in Cu₂MgSiS₄"}, "standard_errors": {}, "definitions": {"valence_offset_eV": "The film's valence edge less the substrate's.", "conduction_offset_eV": "The film's conduction edge less the substrate's.", "work_of_separation_J_per_m2": "The energy to part the interface into two relaxed slabs, with the film still strained.", "shortest_distance_across_A": "The shortest distance between an atom of the substrate and one of the film.", "interface_dipole_eV": "How far joining raises the film's levels against the substrate's, from where a common vacuum level puts them."}, "search": ["the learned potential PET-MAD, with D3's dispersion, relaxed 32 placings, and has a work of separation of 1.05 J/m² for this one", "ZnSiN₂ ends, before relaxing and in one cell of its face, in ZnSiN₂, ZnSiN₂ at 1.0 Å, ZnSiN₂ at 2.8 Å", "Cu₂MgSiS₄ ends, before relaxing and in one cell of its face, in MgS, CuS at 0.4 Å, CuS at 1.2 Å, SiS at 1.7 Å"], "other_endings": [], "bonding": "shortest distance across 1.88 Å (Cu–N, the film's atom first); contacts within 1.17 times their covalent radii and 0.7 Å of both atoms' shortest: Cu–N 3.2 per nm² at 1.88–1.91 Å, Mg–N 1.6 per nm² at 2.02 Å, S–Si 1.6 per nm² at 2.23 Å, S–Zn 1.6 per nm² at 2.31 Å, Cu–Si 1.6 per nm² at 2.46 Å", "structure": {"cell_A": [[0.0, 6.244, 0.0], [-10.037, 0.0, 0.0], [0.0, 0.0, 50.4]], "symbols": "N Zn Si N N Si Zn N N Zn Si N N Si Zn N N Zn Si N N Si Zn N N Zn Si N N Si Zn N N Zn Si N N Si Zn N N Zn Si N N Si Zn N N Zn Si N N Si Zn N N Zn Si N N Si Zn N N Zn Si N N Si Zn N N Zn Si N N Si Zn N N Zn Si N N Si Zn N N Zn Si N N Si Zn N N Zn Si N N Si Zn N N Zn Si N N Si Zn N Mg S Cu S Cu S Si S S Si S Cu S Cu S Mg Mg S Cu S Cu S Si S S Si S Cu S Cu S Mg Mg S Cu S Cu S Si S S Si S Cu S Cu S Mg Mg S Cu S Cu S Si S S Si S Cu S Cu S Mg", "substrate_atoms": 112, "positions_from_the_learned_potential_A": [[-4.53, 5.35, 6.97], [-2.67, 5.47, 7.2], [-2.63, 2.41, 7.52], [-4.25, 2.51, 7.27], [-1.72, 3.79, 7.74], [-10.0, 3.98, 7.82], [-5.02, 0.75, 7.79], [-2.0, 0.94, 8.08], [-4.56, 4.05, 9.57], [-2.53, 3.93, 9.77], [-2.52, 0.77, 9.79], [-4.24, 0.62, 9.85], [-1.73, 5.62, 10.42], [-10.02, 5.46, 10.5], [-5.01, 2.34, 10.55], [-2.03, 2.18, 10.68], [-4.54, 5.3, 12.18], [-2.51, 5.47, 12.3], [-2.51, 2.34, 12.36], [-4.25, 2.5, 12.45], [-1.74, 3.74, 13.03], [-0.0, 3.9, 13.12], [-5.02, 0.78, 13.18], [-2.03, 0.95, 13.3], [-4.54, 4.07, 14.79], [-2.51, 3.9, 14.92], [-2.51, 0.78, 14.98], [-4.25, 0.62, 15.06], [-1.74, 5.63, 15.65], [-0.0, 5.46, 15.74], [-5.02, 2.35, 15.79], [-2.03, 2.17, 15.92], [-4.54, 5.3, 17.41], [-2.51, 5.47, 17.53], [-2.51, 2.34, 17.59], [-4.25, 2.5, 17.68], [-1.74, 3.74, 18.26], [-0.0, 3.9, 18.35], [-5.02, 0.78, 18.41], [-2.03, 0.95, 18.53], [-4.53, 4.08, 20.02], [-2.51, 3.91, 20.15], [-2.51, 0.79, 20.21], [-4.25, 0.62, 20.3], [-1.74, 5.63, 20.89], [-0.01, 5.48, 20.95], [-5.04, 2.35, 20.97], [-2.03, 2.19, 21.15], [-4.51, 5.3, 22.65], [-2.53, 5.49, 22.82], [-2.53, 2.28, 22.83], [-4.25, 2.49, 22.87], [-1.74, 3.74, 23.48], [-0.05, 3.87, 23.31], [-5.1, 0.79, 23.47], [-2.09, 0.92, 23.74], [-9.55, 5.35, 6.97], [-7.69, 5.47, 7.2], [-7.65, 2.41, 7.52], [-9.27, 2.51, 7.27], [-6.74, 3.79, 7.74], [-4.98, 3.98, 7.82], [-0.0, 0.75, 7.79], [-7.02, 0.94, 8.08], [-9.58, 4.05, 9.57], [-7.55, 3.93, 9.77], [-7.54, 0.77, 9.79], [-9.26, 0.62, 9.85], [-6.75, 5.62, 10.42], [-5.0, 5.46, 10.5], [-10.03, 2.34, 10.55], [-7.04, 2.18, 10.68], [-9.56, 5.3, 12.18], [-7.53, 5.47, 12.3], [-7.53, 2.34, 12.36], [-9.27, 2.5, 12.45], [-6.76, 3.74, 13.03], [-5.02, 3.9, 13.12], [-10.04, 0.78, 13.18], [-7.05, 0.95, 13.3], [-9.56, 4.07, 14.79], [-7.53, 3.9, 14.92], [-7.53, 0.78, 14.98], [-9.27, 0.62, 15.06], [-6.76, 5.63, 15.65], [-5.02, 5.46, 15.74], [-10.04, 2.35, 15.79], [-7.05, 2.17, 15.92], [-9.56, 5.3, 17.41], [-7.53, 5.47, 17.53], [-7.53, 2.34, 17.59], [-9.27, 2.5, 17.68], [-6.76, 3.74, 18.26], [-5.02, 3.9, 18.35], [-10.04, 0.78, 18.41], [-7.05, 0.95, 18.53], [-9.56, 4.08, 20.03], [-7.52, 3.92, 20.15], [-7.52, 0.77, 20.19], [-9.27, 0.62, 20.29], [-6.76, 5.63, 20.88], [-5.03, 5.46, 20.96], [-0.01, 2.33, 20.96], [-7.07, 2.19, 21.07], [-9.55, 5.33, 22.65], [-7.51, 5.51, 22.9], [-7.47, 2.34, 22.77], [-9.25, 2.47, 22.92], [-6.72, 3.77, 23.3], [-5.07, 3.87, 23.47], [-0.12, 0.8, 23.69], [-7.01, 0.99, 23.7], [-5.98, 4.92, 42.68], [-6.39, 0.92, 43.43], [-4.49, 1.69, 42.54], [-3.87, 3.82, 42.99], [-9.69, 4.92, 41.69], [-9.68, 0.79, 42.3], [-7.75, 1.49, 41.88], [-7.84, 3.66, 41.83], [-3.13, 0.51, 41.21], [-3.22, 4.59, 41.12], [-1.29, 3.77, 40.72], [-1.07, 1.46, 40.67], [-7.0, 0.74, 39.97], [-6.84, 4.68, 39.98], [-4.65, 3.98, 39.6], [-4.67, 1.49, 39.53], [-0.4, 4.62, 38.58], [-0.46, 0.84, 38.55], [-8.34, 1.53, 38.23], [-8.12, 3.83, 38.22], [-3.93, 4.65, 37.53], [-3.8, 0.7, 37.36], [-1.82, 1.49, 37.03], [-1.92, 3.64, 36.97], [-7.36, 0.51, 36.41], [-7.45, 4.61, 36.34], [-5.47, 3.83, 36.01], [-5.38, 1.54, 35.86], [-1.16, 0.72, 35.15], [-0.97, 4.67, 35.14], [-8.83, 3.95, 34.83], [-8.87, 1.48, 34.75], [-4.62, 4.61, 33.82], [-4.68, 0.85, 33.77], [-2.52, 1.53, 33.44], [-2.3, 3.83, 33.43], [-8.14, 4.65, 32.74], [-8.02, 0.7, 32.57], [-6.04, 1.49, 32.24], [-6.14, 3.64, 32.18], [-1.54, 0.51, 31.62], [-1.63, 4.61, 31.55], [-9.69, 3.83, 31.22], [-9.59, 1.54, 31.07], [-5.37, 0.72, 30.36], [-5.18, 4.67, 30.35], [-3.06, 3.9, 30.12], [-3.09, 1.45, 29.99], [-8.68, 4.48, 28.55], [-8.94, 0.77, 29.03], [-6.75, 1.43, 28.6], [-6.29, 3.72, 28.68], [-2.24, 4.72, 28.25], [-2.36, 0.6, 27.73], [-0.33, 1.32, 27.51], [-0.67, 3.45, 27.38], [-5.61, 0.42, 26.88], [-6.06, 4.6, 26.72], [-4.4, 3.81, 25.59], [-2.57, 0.89, 25.55], [-9.48, 0.42, 25.87], [-1.39, 3.65, 25.35], [-7.93, 3.96, 26.02], [-7.32, 1.57, 25.6]], "relaxed_positions_A": [[-4.53, 5.35, 6.97], [-2.67, 5.47, 7.2], [-2.63, 2.41, 7.52], [-4.25, 2.51, 7.27], [-1.72, 3.79, 7.74], [-10.0, 3.98, 7.82], [-5.02, 0.75, 7.79], [-2.0, 0.94, 8.08], [-4.56, 4.05, 9.57], [-2.53, 3.93, 9.77], [-2.52, 0.77, 9.79], [-4.24, 0.62, 9.85], [-1.73, 5.62, 10.42], [-10.02, 5.46, 10.5], [-5.01, 2.34, 10.55], [-2.03, 2.18, 10.68], [-4.54, 5.3, 12.18], [-2.51, 5.47, 12.3], [-2.51, 2.34, 12.36], [-4.25, 2.5, 12.45], [-1.74, 3.74, 13.03], [-0.0, 3.9, 13.12], [-5.02, 0.78, 13.18], [-2.03, 0.95, 13.3], [-4.54, 4.07, 14.79], [-2.51, 3.9, 14.92], [-2.51, 0.78, 14.98], [-4.25, 0.62, 15.06], [-1.74, 5.63, 15.65], [-0.0, 5.46, 15.74], [-5.02, 2.35, 15.79], [-2.03, 2.17, 15.92], [-4.54, 5.3, 17.41], [-2.51, 5.47, 17.53], [-2.51, 2.34, 17.59], [-4.25, 2.5, 17.68], [-1.74, 3.74, 18.26], [-0.0, 3.9, 18.35], [-5.02, 0.78, 18.41], [-2.03, 0.95, 18.53], [-4.54, 4.08, 20.02], [-2.51, 3.91, 20.15], [-2.51, 0.79, 20.21], [-4.25, 0.62, 20.3], [-1.74, 5.63, 20.89], [-0.01, 5.48, 20.95], [-5.05, 2.35, 20.98], [-2.02, 2.19, 21.15], [-4.51, 5.31, 22.65], [-2.52, 5.49, 22.83], [-2.53, 2.29, 22.83], [-4.24, 2.5, 22.87], [-1.72, 3.74, 23.48], [-0.03, 3.87, 23.34], [-5.08, 0.79, 23.52], [-2.09, 0.93, 23.74], [-9.55, 5.35, 6.97], [-7.69, 5.47, 7.2], [-7.65, 2.41, 7.52], [-9.27, 2.51, 7.27], [-6.74, 3.79, 7.74], [-4.98, 3.98, 7.82], [-0.0, 0.75, 7.79], [-7.02, 0.94, 8.08], [-9.58, 4.05, 9.57], [-7.55, 3.93, 9.77], [-7.54, 0.77, 9.79], [-9.26, 0.62, 9.85], [-6.75, 5.62, 10.42], [-5.0, 5.46, 10.5], [-10.03, 2.34, 10.55], [-7.04, 2.18, 10.68], [-9.56, 5.3, 12.18], [-7.53, 5.47, 12.3], [-7.53, 2.34, 12.36], [-9.27, 2.5, 12.45], [-6.76, 3.74, 13.03], [-5.02, 3.9, 13.12], [-10.04, 0.78, 13.18], [-7.05, 0.95, 13.3], [-9.56, 4.07, 14.79], [-7.53, 3.9, 14.92], [-7.53, 0.78, 14.98], [-9.27, 0.62, 15.06], [-6.76, 5.63, 15.65], [-5.02, 5.46, 15.74], [-10.04, 2.35, 15.79], [-7.05, 2.17, 15.92], [-9.56, 5.3, 17.41], [-7.53, 5.47, 17.53], [-7.53, 2.34, 17.59], [-9.27, 2.5, 17.68], [-6.76, 3.74, 18.26], [-5.02, 3.9, 18.35], [-10.04, 0.78, 18.41], [-7.05, 0.95, 18.53], [-9.56, 4.08, 20.03], [-7.52, 3.92, 20.16], [-7.52, 0.77, 20.2], [-9.27, 0.62, 20.29], [-6.76, 5.64, 20.88], [-5.03, 5.47, 20.97], [0.0, 2.33, 20.97], [-7.07, 2.19, 21.08], [-9.55, 5.33, 22.65], [-7.5, 5.51, 22.9], [-7.47, 2.34, 22.78], [-9.24, 2.47, 22.92], [-6.71, 3.77, 23.3], [-5.06, 3.88, 23.49], [-0.11, 0.8, 23.69], [-7.0, 0.99, 23.7], [-6.0, 4.9, 42.7], [-6.41, 0.9, 43.46], [-4.5, 1.67, 42.57], [-3.88, 3.79, 43.01], [-9.7, 4.9, 41.72], [-9.69, 0.77, 42.32], [-7.76, 1.47, 41.9], [-7.85, 3.64, 41.86], [-3.14, 0.49, 41.23], [-3.23, 4.57, 41.14], [-1.3, 3.75, 40.75], [-1.08, 1.44, 40.69], [-7.01, 0.72, 40.0], [-6.85, 4.65, 40.01], [-4.66, 3.96, 39.63], [-4.68, 1.47, 39.56], [-0.41, 4.6, 38.61], [-0.47, 0.82, 38.58], [-8.35, 1.51, 38.25], [-8.13, 3.81, 38.25], [-3.94, 4.63, 37.55], [-3.81, 0.68, 37.38], [-1.84, 1.47, 37.06], [-1.93, 3.62, 36.99], [-7.37, 0.49, 36.44], [-7.46, 4.58, 36.36], [-5.49, 3.81, 36.04], [-5.39, 1.52, 35.89], [-1.17, 0.7, 35.18], [-0.98, 4.65, 35.17], [-8.84, 3.93, 34.85], [-8.88, 1.46, 34.78], [-4.63, 4.59, 33.85], [-4.69, 0.82, 33.8], [-2.53, 1.51, 33.47], [-2.31, 3.81, 33.46], [-8.15, 4.63, 32.76], [-8.03, 0.68, 32.59], [-6.05, 1.47, 32.27], [-6.15, 3.62, 32.2], [-1.55, 0.49, 31.65], [-1.64, 4.58, 31.58], [-9.7, 3.81, 31.25], [-9.6, 1.52, 31.1], [-5.38, 0.7, 30.39], [-5.19, 4.65, 30.38], [-3.07, 3.89, 30.14], [-3.1, 1.43, 30.02], [-8.71, 4.47, 28.61], [-8.95, 0.77, 29.04], [-6.73, 1.44, 28.63], [-6.31, 3.73, 28.69], [-2.26, 4.72, 28.27], [-2.37, 0.61, 27.74], [-0.34, 1.31, 27.54], [-0.68, 3.45, 27.39], [-5.63, 0.4, 26.89], [-6.08, 4.58, 26.73], [-4.39, 3.8, 25.61], [-2.56, 0.88, 25.56], [-9.5, 0.4, 25.88], [-1.42, 3.64, 25.36], [-7.94, 3.94, 26.01], [-7.34, 1.54, 25.62]], "largest_force_eV_per_A": 0.073}, "notes_on_the_results": {"warnings": ["The joined cell has rearranged, moving an atom of Cu in Cu₂MgSiS₄ by 2.3 Å, and another search could end elsewhere.", "The crystals have begun to react or mix, and the values include that. These atoms have lost at least half of their shortest bonds to their own crystal, and are bonded to the other: 1 S of Cu₂MgSiS₄ (from Cu to Si), 2 Cu of Cu₂MgSiS₄ (from S to N) and 1 S of Cu₂MgSiS₄ (from Cu to Zn)."]}, "run_times": ["structure search with the learned potential PET-MAD and D3 (176 atoms): 483 s on 16 vCPUs (AMD EPYC).", "r²SCAN+rVV10 potentials and edges of a bulk crystal in our DFT code, 2 runs (16 atoms): 5 to 19 s each on 16 vCPUs (AMD EPYC, Intel Xeon).", "HSE06 band edges of a bulk crystal in our DFT code, 2 runs (16 atoms): 12 to 22 s each on 16 vCPUs (Intel Xeon).", "r²SCAN+rVV10 relaxation of a slab in our DFT code, 3 runs (64 to 176 atoms): 118 to 498 s each on 16 vCPUs (Intel Xeon).", "r²SCAN+rVV10 single point of a slab in our DFT code, 3 runs (64 to 176 atoms): 72 to 387 s each on 16 vCPUs (Intel Xeon)."]}